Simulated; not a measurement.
{"series": "The (11-20) films of MoP (WC type), with H on the upper face", "what_changes": "the thickness", "about": "These values are gathered from the members' own records, and the series may have further members that aren't given here. A pair of members is compared in the methods that have both. The methods disagree on it if two put it in opposite orders, each by more than any stated margin, and it's otherwise too close to tell if one is within that margin. Signs are counted likewise. A percentage is null where the mean size is within the margin. Agreement between methods doesn't show that they're right.", "quantities": [{"quantity": "the ballistic conductance per area along [0001], in 1/(fΩ m²)", "methods_and_checks": ["Plane-wave DFT in VASP, for perfect, free-standing cuts through the crystal, relaxed in r²SCAN, and scaled to each other method's lattice. The cover has one atom in each repeat of the bare film, or 5.6 per nm². It's perfectly ordered, so it changes the bands but scatters nothing. Its atoms lie 3.2 Å apart, in rows that are 5.6 Å apart and run at 0° to [0001] and 90° to [1-100]. Sizes are nominal. The ballistic conductance counts the open channels at 300 K, and isn't a resistivity. It hasn't been checked against measurements."], "members": [{"member": "0.65 nm, of Mo4HP4", "note": "It has moments in r²SCAN, unlike the bulk in these runs. r²SCAN tends to overestimate a metal's moments, so they may be too large or spurious. The methods differ by over half on the largest moment, which is part of their spread.", "r²SCAN": 0.468, "PBEsol": 0.619, "RPBE": 0.551}, {"member": "1.13 nm, of Mo7HP7", "note": "It has moments in r²SCAN, unlike the bulk in these runs. r²SCAN tends to overestimate a metal's moments, so they may be too large or spurious. The methods differ by over half on the largest moment, which is part of their spread. Of the bare film. In PBEsol and RPBE the conductance changes by over half within 0.1 eV of the chemical potential, so a small error in the levels would move it much.", "r²SCAN": 0.419, "PBEsol": 0.507, "RPBE": 0.472}], "agreement": {"margin": 0.02, "all methods": {"on_each_member's_sign": {"agree": 2, "disagree": 0}, "on_each_pair's_order": {"agree": 1, "disagree": 0}}, "PBEsol against r²SCAN": {"on_each_member's_sign": {"agree": 2, "disagree": 0}, "on_each_pair's_order": {"agree": 1, "disagree": 0}, "mean_difference": 0.119, "mean_absolute_difference_as_percent_of_the_mean_size": 26.9, "mean_absolute_difference_in_changes_between_members_as_percent_of_their_mean_size": 128.6}, "RPBE against r²SCAN": {"on_each_member's_sign": {"agree": 2, "disagree": 0}, "on_each_pair's_order": {"agree": 1, "disagree": 0}, "mean_difference": 0.068, "mean_absolute_difference_as_percent_of_the_mean_size": 15.3, "mean_absolute_difference_in_changes_between_members_as_percent_of_their_mean_size": 61.2}}}, {"quantity": "the ballistic conductance per area along [1-100], in 1/(fΩ m²)", "methods_and_checks": ["Plane-wave DFT in VASP, for perfect, free-standing cuts through the crystal, relaxed in r²SCAN, and scaled to each other method's lattice. The cover has one atom in each repeat of the bare film, or 5.6 per nm². It's perfectly ordered, so it changes the bands but scatters nothing. Its atoms lie 3.2 Å apart, in rows that are 5.6 Å apart and run at 0° to [0001] and 90° to [1-100]. Sizes are nominal. The ballistic conductance counts the open channels at 300 K, and isn't a resistivity. It hasn't been checked against measurements."], "members": [{"member": "0.65 nm, of Mo4HP4", "note": "It has moments in r²SCAN, unlike the bulk in these runs. r²SCAN tends to overestimate a metal's moments, so they may be too large or spurious. The methods differ by over half on the largest moment, which is part of their spread.", "r²SCAN": 0.298, "PBEsol": 0.401, "RPBE": 0.35}, {"member": "1.13 nm, of Mo7HP7", "note": "It has moments in r²SCAN, unlike the bulk in these runs. r²SCAN tends to overestimate a metal's moments, so they may be too large or spurious. The methods differ by over half on the largest moment, which is part of their spread. Of the bare film. In PBEsol and RPBE the conductance changes by over half within 0.1 eV of the chemical potential, so a small error in the levels would move it much.", "r²SCAN": 0.25, "PBEsol": 0.258, "RPBE": 0.231}], "agreement": {"margin": 0.02, "all methods": {"on_each_member's_sign": {"agree": 2, "disagree": 0}, "on_each_pair's_order": {"agree": 1, "disagree": 0}}, "PBEsol against r²SCAN": {"on_each_member's_sign": {"agree": 2, "disagree": 0}, "on_each_pair's_order": {"agree": 1, "disagree": 0}, "mean_difference": 0.0555, "mean_absolute_difference_as_percent_of_the_mean_size": 20.3, "mean_absolute_difference_in_changes_between_members_as_percent_of_their_mean_size": 197.9}, "RPBE against r²SCAN": {"on_each_member's_sign": {"agree": 2, "disagree": 0}, "on_each_pair's_order": {"agree": 1, "disagree": 0}, "mean_difference": 0.0165, "mean_absolute_difference_as_percent_of_the_mean_size": 13.0, "mean_absolute_difference_in_changes_between_members_as_percent_of_their_mean_size": 147.9}}}, {"quantity": "the adsorption energy over half a molecule, in eV", "methods_and_checks": ["Plane-wave DFT in VASP, for perfect, free-standing cuts through the crystal, relaxed in r²SCAN, and scaled to each other method's lattice. The cover has one atom in each repeat of the bare film, or 5.6 per nm². It's perfectly ordered, so it changes the bands but scatters nothing. Its atoms lie 3.2 Å apart, in rows that are 5.6 Å apart and run at 0° to [0001] and 90° to [1-100]. Sizes are nominal. The ballistic conductance counts the open channels at 300 K, and isn't a resistivity. It hasn't been checked against measurements."], "members": [{"member": "0.65 nm, of Mo4HP4", "note": "It has moments in r²SCAN, unlike the bulk in these runs. r²SCAN tends to overestimate a metal's moments, so they may be too large or spurious. The methods differ by over half on the largest moment, which is part of their spread.", "r²SCAN": -0.58, "PBEsol": -0.69, "RPBE": -0.4}, {"member": "1.13 nm, of Mo7HP7", "note": "It has moments in r²SCAN, unlike the bulk in these runs. r²SCAN tends to overestimate a metal's moments, so they may be too large or spurious. The methods differ by over half on the largest moment, which is part of their spread. Of the bare film. In PBEsol and RPBE the conductance changes by over half within 0.1 eV of the chemical potential, so a small error in the levels would move it much.", "r²SCAN": -0.61, "PBEsol": -0.74, "RPBE": -0.44}], "agreement": {"margin": 0.03, "all methods": {"on_each_member's_sign": {"agree": 2, "disagree": 0}, "on_each_pair's_order": {"agree": 0, "disagree": 0, "too_close_to_tell": 1}}, "PBEsol against r²SCAN": {"on_each_member's_sign": {"agree": 2, "disagree": 0}, "on_each_pair's_order": {"agree": 0, "disagree": 0, "too_close_to_tell": 1}, "mean_difference": -0.12, "mean_absolute_difference_as_percent_of_the_mean_size": 20.2, "mean_absolute_difference_in_changes_between_members_as_percent_of_their_mean_size": 66.7}, "RPBE against r²SCAN": {"on_each_member's_sign": {"agree": 2, "disagree": 0}, "on_each_pair's_order": {"agree": 0, "disagree": 0, "too_close_to_tell": 1}, "mean_difference": 0.175, "mean_absolute_difference_as_percent_of_the_mean_size": 29.4, "mean_absolute_difference_in_changes_between_members_as_percent_of_their_mean_size": 33.3}}}]}